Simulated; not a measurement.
{"material": "P6₃mc MoN(10-10) on Fd-3m MgAl₂O₄(100)", "family": "metals on semiconductors and insulators", "design": {"substrate": "MgAl2O4", "film": "MoN", "fit": 1}, "method": "One abrupt interface between two stoichiometric slabs in vacuum, at 0 K, with the film strained to the substrate. Indices are on the axes of each space group's standard setting. Each crystal was relaxed beforehand in r²SCAN+rVV10 in VASP. The learned potential PET-MAD ranked its faces and endings, and with D3 chose the arrangement, and but for magnetic metals and some other magnets set the film's thinning and inner displacements and each slab's far face, which DFT holds as they are. r²SCAN+rVV10 in our DFT code (PAW, 480 eV, dipole correction) relaxed up to 6 Å on each side of the interface, and the same atoms of each slab alone, for up to three pairs of endings. The values are those of the pair with the highest work of separation less the cost of its two cuts, which is the potential's less what the bare slabs gain in DFT. That pair's bare substrate is then looked up in a table, made once beforehand, of the slabs that this library's calculations relaxed for the same cut of that face. The lowest in the same cell and on the same k-mesh is taken, unless one on another mesh, or in a smaller cell that tiles this one, is clearly lower. Any with more paired anions is passed over. The table's slab is run as it stands, in this cell and on this k-mesh, and here it's 0.81 J/m² lower than the search's own. So the work of separation, the substrate's bare levels and the dipole are that slab's. The field that carries the joined cell's band edges to the interface is still fitted with the search's own slab. That pair's bare film is then compared, by its shape, with a table, made once beforehand, of the substrates that this library's calculations relaxed for the same cut of its face. Here the most like of them lies clearly above the lowest in a cell that tiles this one, of those with no more paired anions. So the film is also started from that lowest slab, strained to fit, and relaxed and run in the same way as the search's. It ends 0.14 J/m² lower, so the work of separation, the film's bare levels and the dipole are that film's. Band edges are those of the unstrained bulk crystals in HSE06, plus any spin–orbit shift, lined up by the atoms' potentials in each slab's middle, and followed to the interface along any field there.", "check_against_measurements": {"summary": "The barriers were compared with published measurements on 249 pairs, whatever face was measured and with a pair's two barriers related by its measured gap, and were 0.45 eV off for electrons and 0.53 for holes (root mean square), with the largest misses on wide gaps. Their differences between two substrates under one metal beat predicting none, though for electrons only narrowly without the gaps of over 5 eV, but those between two metals on one substrate didn't: they were 0.44 eV off against 0.38, though 70% of those measured at 0.2 eV or more had the right sign. The works were compared with those of 62 pairs, mostly from liquid drops on ceramics or glass and then raised by 28% (the median by which the solid metals' calculated surface energies exceed their liquids' measured surface tensions), and were 0.76 J/m² too high on average, most of all on nitrides, SiC and diamond, and their differences were worse than predicting none (1.04 against 0.54 J/m²). The dipole is unchecked. Where two metals' barriers were calculated to differ by 0.65 eV or more, the measured difference was typically a third of that, so a ranking of metals is the calculation's, and may not hold in real contacts. The 25 electron barriers that were calculated at 0.6 eV or less, with 1.5 eV or more for holes, were 0.5 eV too low on average. About a fifth of the library was added after this comparison: most of its magnets, ordered alloys and semimetals, every crystal of over 24 atoms, and those with Pr, Nd or a noble gas. Eleven electron barriers with those metals, seven of them Cr's, were then 0.77 eV off, or 0.43 without Cr on BN, which was 2.2 eV too low. Three more were stopped unfinished.", "properties": {"electron barrier": {"bar": "missed, with an error in a change of substrate of 0.63 eV, against a bar of 0.40 and 1.31 for predicting no change", "least_change_taken_as_resolved": "0.65 eV"}, "hole barrier": {"bar": "missed, with an error in a change of substrate of 0.80 eV, against a bar of 0.40 and 1.71 for predicting no change", "least_change_taken_as_resolved": "0.8 eV"}}, "failed": {"a barrier's change between two metals on one substrate": "an error of 0.44 eV, against a bar of 0.40 and 0.38 for predicting no change", "work of separation": "an error in a change of 1.04 J/m², against a bar of 0.45 and 0.54 for predicting no change"}}, "known_limit": "Against measurements of liquid metals on crystals with a gap, this method's works of separation did worse than predicting no change. They are those of ideal, clean faces, and can be many times the measured ones, above all on diamond, SiC and nitrides. Our DFT code often warns that a k-mesh, which is shifted off Γ, lacks the crystal's symmetry. For 107 bulk crystals with that warning, the HSE06 gaps were within 0.1 eV of VASP's. Its effect on the slabs is untested.", "warnings": ["Nothing tests how far the two crystals would react in time, or whether this interface could be grown. Other faces, endings or oxygen contents can give very different values."], "caution": "Some of these results are doubtful; see the notes after them.", "substrate": {"formula": "MgAl2O4", "space_group": "Fd-3m", "lattice_lengths_A": [8.062, 8.062, 8.062], "face": "(100)", "cells_in_the_ending": 1, "outer_planes_before_relaxing": "AlO₂, Mg at 1.1 Å, Al₂O₄ at 2.1 Å (the cut goes through a plane of Al₂O₄, and leaves it partly filled, with AlO₂)", "on_the_relaxed_bare_face": "each element's outermost atom lies at a depth of 0.0 Å for O, 1.0 Å for Al and 1.2 Å for Mg", "hse06_gap_eV": 7.27, "r2scan_rvv10_gap_without_spin_orbit_coupling_eV": 6.22, "spin_orbit_coupling_included": false, "bare_ionisation_energy_eV": 8.99, "bare_electron_affinity_eV": 1.72}, "film": {"formula": "MoN", "space_group": "P6_3mc", "lattice_lengths_A": [5.733, 5.733, 5.637], "face": "(10-10)", "cells_in_the_ending": 1, "outer_planes_before_relaxing": "N₂, Mo₄ at 0.8 Å, N₂ at 1.7 Å, N₂ at 2.5 Å", "on_the_relaxed_bare_face": "each element's outermost atom lies at a depth of 0.0 Å for N and 0.8 Å for Mo", "note": "The lattice lengths are the unstrained crystal's, and the bare levels the strained film's.", "bare_work_function_eV": 4.72}, "fit": "1 cell of MoN(10-10) on 1 of MgAl₂O₄(100), with [0001] along [011], in 32.5 Å² and 111 atoms; the film is strained by +1.1% and −0.6% in the plane and +0.2% along its normal", "values": {"electron_barrier_eV": null, "hole_barrier_eV": null, "work_of_separation_J_per_m2": null, "shortest_distance_across_A": null, "interface_dipole_eV": null}, "standard_errors": {"work_of_separation_J_per_m2": null, "interface_dipole_eV": null}, "definitions": {"electron_barrier_eV": "The substrate's conduction edge less the Fermi level.", "hole_barrier_eV": "The Fermi level less the substrate's valence edge.", "work_of_separation_J_per_m2": "The energy to part the interface into two relaxed slabs, with the film still strained.", "shortest_distance_across_A": "The shortest distance between an atom of the substrate and one of the film.", "interface_dipole_eV": "How far joining raises the film's levels against the substrate's, from where a common vacuum level puts them.", "standard_errors": "Rough allowances for tied endings or joined cells, a field in a slab, charge in r²SCAN's bands or a semimetal's gap on the k-mesh. They aren't statistical, and leave out the method's own error."}, "search": ["MgAl₂O₄ ends, before relaxing and in one cell of its face, in AlO₂, Mg at 1.1 Å, Al₂O₄ at 2.1 Å (the cut goes through a plane of Al₂O₄, and leaves it partly filled, with AlO₂)", "MoN ends, before relaxing and in one cell of its face, in N₂, Mo₄ at 0.8 Å, N₂ at 1.7 Å, N₂ at 2.5 Å"], "other_endings": null, "bonding": null, "structure": {"cell_A": [[5.7, 0.0, 0.0], [0.0, 5.7, 0.0], [0.0, 0.0, 48.0]], "symbols": "O Al O Mg O O Al Al O O Mg O O Al Al O O Mg O O Al Al O O Mg O O Al Al O O Mg O O Al Al O O Mg O O Al Al O O Mg O O Al Al O O Mg O O Al Al O O Mg O Al O N N Mo Mo Mo Mo N N N N Mo Mo Mo Mo N N N N Mo Mo Mo Mo N N N N Mo Mo Mo Mo N N N N Mo Mo Mo Mo N N N N Mo Mo Mo Mo N N", "substrate_atoms": 63, "positions_from_the_learned_potential_A": [[1.28, 3.2, 7.37], [5.66, 3.94, 8.0], [4.09, 4.57, 7.92], [2.75, 3.1, 8.54], [5.61, 1.12, 9.61], [0.09, 4.37, 9.74], [4.18, 5.61, 9.65], [1.35, 0.05, 9.98], [2.71, 4.44, 9.99], [2.79, 1.27, 9.72], [0.01, 2.7, 10.78], [1.56, 0.08, 11.78], [4.09, 0.01, 11.66], [2.87, 1.45, 11.8], [2.83, 4.28, 11.83], [4.12, 2.85, 11.91], [1.57, 2.84, 11.93], [5.64, 5.7, 12.83], [2.85, 4.12, 13.72], [2.85, 1.58, 13.72], [1.43, 2.85, 13.83], [4.28, 2.85, 13.83], [0.0, 1.58, 13.94], [5.7, 4.12, 13.94], [2.85, -0.0, 14.84], [4.43, 2.85, 15.73], [1.27, 2.85, 15.73], [-0.0, 4.28, 15.84], [-0.0, 1.43, 15.84], [1.27, -0.0, 15.95], [4.43, -0.0, 15.95], [2.85, 2.85, 16.85], [5.7, 1.27, 17.75], [5.7, 4.43, 17.75], [4.28, -0.0, 17.86], [1.43, -0.0, 17.86], [2.85, 4.43, 17.97], [2.85, 1.27, 17.97], [5.7, 2.85, 18.87], [1.58, -0.0, 19.77], [4.12, -0.0, 19.77], [2.85, 1.43, 19.87], [2.85, 4.28, 19.87], [4.12, 2.85, 19.98], [1.58, 2.85, 19.98], [0.0, 0.0, 20.89], [2.85, 4.12, 21.78], [2.85, 1.59, 21.78], [1.42, 2.85, 21.88], [4.28, 2.85, 21.86], [5.69, 1.59, 22.0], [5.69, 4.11, 22.01], [2.95, 5.7, 22.86], [4.41, 2.85, 23.83], [1.27, 2.86, 23.79], [5.64, 4.27, 23.92], [5.65, 1.44, 23.91], [1.34, 0.02, 23.95], [4.52, 0.01, 23.96], [2.82, 2.78, 24.91], [0.26, 4.29, 25.92], [1.3, 0.0, 25.69], [0.26, 1.41, 25.93], [0.14, 4.28, 40.62], [0.19, 1.44, 40.63], [4.59, 0.05, 39.89], [4.59, 2.82, 39.88], [1.56, 2.88, 39.86], [1.56, 5.69, 39.86], [3.06, 4.29, 39.43], [3.02, 1.44, 39.41], [0.18, 0.01, 38.32], [0.18, 2.86, 38.32], [1.66, 4.29, 37.62], [1.65, 1.42, 37.61], [4.44, 1.42, 37.5], [4.45, 4.29, 37.49], [2.99, 0.01, 36.7], [2.98, 2.86, 36.72], [0.22, 1.43, 35.9], [0.31, 4.29, 35.91], [4.49, 2.93, 35.19], [4.49, 5.65, 35.17], [1.64, 0.07, 34.91], [1.64, 2.8, 34.93], [3.18, 1.44, 34.2], [3.1, 4.27, 34.2], [0.1, 2.85, 33.42], [0.11, 5.69, 33.39], [1.6, 1.46, 32.69], [1.59, 4.22, 32.69], [4.44, 4.23, 32.43], [4.45, 1.44, 32.43], [2.95, 2.84, 31.72], [2.98, 5.69, 31.73], [0.24, 4.27, 30.92], [0.31, 1.42, 30.92], [4.49, 0.05, 30.1], [4.48, 2.79, 30.18], [1.61, 2.9, 30.01], [1.62, 5.64, 29.99], [3.14, 4.26, 29.27], [3.07, 1.42, 29.28], [0.22, 5.7, 28.39], [0.04, 2.86, 28.41], [1.63, 4.14, 27.78], [1.62, 1.56, 27.79], [4.4, 1.26, 27.58], [4.41, 4.44, 27.55], [2.81, 0.01, 26.75], [3.1, 2.85, 26.87]], "relaxed_positions_A": [[1.28, 3.2, 7.37], [5.66, 3.94, 8.0], [4.09, 4.57, 7.92], [2.75, 3.1, 8.54], [5.61, 1.12, 9.61], [0.09, 4.37, 9.74], [4.18, 5.61, 9.65], [1.35, 0.05, 9.98], [2.71, 4.44, 9.99], [2.79, 1.27, 9.72], [0.01, 2.7, 10.78], [1.56, 0.08, 11.78], [4.09, 0.01, 11.66], [2.87, 1.45, 11.8], [2.83, 4.28, 11.83], [4.12, 2.85, 11.91], [1.57, 2.84, 11.93], [5.64, 5.7, 12.83], [2.85, 4.12, 13.72], [2.85, 1.58, 13.72], [1.43, 2.85, 13.83], [4.28, 2.85, 13.83], [0.0, 1.58, 13.94], [5.7, 4.12, 13.94], [2.85, 0.0, 14.84], [4.43, 2.85, 15.73], [1.27, 2.85, 15.73], [0.0, 4.28, 15.84], [0.0, 1.43, 15.84], [1.27, 0.0, 15.95], [4.43, 0.0, 15.95], [2.85, 2.85, 16.85], [5.7, 1.27, 17.75], [5.7, 4.43, 17.75], [4.28, 0.0, 17.86], [1.43, 0.0, 17.86], [2.85, 4.43, 17.97], [2.85, 1.27, 17.97], [5.7, 2.85, 18.87], [1.58, 0.0, 19.77], [4.12, 0.0, 19.77], [2.85, 1.43, 19.87], [2.85, 4.28, 19.87], [4.12, 2.85, 19.98], [1.58, 2.85, 19.98], [0.0, -0.0, 20.91], [2.85, 4.12, 21.78], [2.85, 1.58, 21.78], [1.42, 2.85, 21.89], [4.28, 2.85, 21.88], [5.69, 1.59, 22.01], [5.7, 4.11, 22.01], [2.95, 5.7, 22.88], [4.4, 2.85, 23.84], [1.27, 2.85, 23.8], [5.65, 4.26, 23.94], [5.65, 1.44, 23.94], [1.33, 0.0, 23.95], [4.52, -0.0, 23.97], [2.83, 2.86, 24.94], [0.27, 4.29, 25.94], [1.31, 0.0, 25.69], [0.25, 1.4, 25.95], [0.11, 4.29, 40.65], [0.16, 1.44, 40.67], [4.55, 0.06, 39.92], [4.55, 2.83, 39.91], [1.52, 2.89, 39.89], [1.52, 5.7, 39.89], [3.02, 4.3, 39.46], [2.98, 1.44, 39.44], [0.14, 0.02, 38.36], [0.14, 2.86, 38.35], [1.62, 4.3, 37.66], [1.61, 1.43, 37.65], [4.4, 1.43, 37.53], [4.42, 4.3, 37.52], [2.95, 0.02, 36.73], [2.95, 2.87, 36.75], [0.19, 1.44, 35.93], [0.27, 4.29, 35.94], [4.45, 2.93, 35.22], [4.46, 5.66, 35.2], [1.6, 0.08, 34.94], [1.6, 2.8, 34.97], [3.14, 1.45, 34.24], [3.06, 4.28, 34.24], [0.06, 2.85, 33.45], [0.07, 5.7, 33.42], [1.57, 1.46, 32.72], [1.55, 4.23, 32.73], [4.4, 4.24, 32.46], [4.42, 1.45, 32.46], [2.91, 2.85, 31.72], [2.94, 5.7, 31.77], [0.18, 4.26, 30.96], [0.26, 1.43, 30.95], [4.4, 0.06, 30.16], [4.41, 2.76, 30.16], [1.54, 2.92, 30.04], [1.55, 5.62, 30.01], [3.08, 4.26, 29.27], [3.01, 1.41, 29.29], [0.17, 5.69, 28.39], [0.01, 2.85, 28.4], [1.58, 4.15, 27.81], [1.57, 1.53, 27.83], [4.37, 1.27, 27.62], [4.37, 4.42, 27.62], [2.82, -0.01, 26.76], [3.04, 2.84, 26.91]], "largest_force_eV_per_A": 0.023}, "notes_on_the_results": {"warnings": ["MgAl₂O₄'s bare levels, and so the dipole, are those of its partly filled plane, and may be far from a real surface's. So may the line-up, where the crystals hardly bond.", "The joined cell has rearranged, moving an atom of O in MgAl₂O₄ by 2.6 Å, and another search could end elsewhere.", "Alone, the slab of MgAl₂O₄ has rearranged, moving an atom of O by 2.8 Å. Its bare levels are that slab's, and the work is measured against it.", "Alone, the slab of MoN has rearranged, moving an atom of N by 1.3 Å. Its bare levels are that slab's, and the work is measured against it.", "The joined cell is the search's own, and wasn't started again from the lower bare slabs, so it may not be the lowest. A lower one would have a higher work, and could have another line-up and dipole.", "The comparison with measurements had each search's own bare slabs and joined cell, so it doesn't test a work that is found this way.", "Another pair of endings ties with the first, in this ranking or in the potential's alone, so its values could have come first."], "why_null": "Values of electron_barrier_eV, hole_barrier_eV, work_of_separation_J_per_m2, shortest_distance_across_A, interface_dipole_eV, other_endings and bonding that aren't known to be sound are left out."}, "run_times": ["structure search with the learned potential PET-MAD and D3 (111 atoms): 460 s on 16 vCPUs (AMD EPYC).", "r²SCAN+rVV10 potentials and edges of a bulk crystal in our DFT code (14 atoms): 4 s on 16 vCPUs (AMD EPYC).", "HSE06 band edges of a bulk crystal in our DFT code (14 atoms): 11 s on 16 vCPUs (Intel Xeon).", "r²SCAN+rVV10 relaxation of a slab in our DFT code, 5 runs (48 to 111 atoms): 66 to 667 s each on 16 vCPUs (Intel Xeon).", "r²SCAN+rVV10 single point of a slab in our DFT code, 5 runs (48 to 111 atoms): 43 to 312 s each on 16 vCPUs (Intel Xeon).", "r²SCAN+rVV10 single point of the table's slab in our DFT code (63 atoms): 81 s on 16 vCPUs (Intel Xeon).", "r²SCAN+rVV10 relaxation of the film that starts from the table's slab in our DFT code (48 atoms): 446 s on 16 vCPUs (Intel Xeon).", "r²SCAN+rVV10 single point of the film that starts from the table's slab in our DFT code (48 atoms): 35 s on 16 vCPUs (Intel Xeon).", "HSE06 band edges of MgAl₂O₄, at listed points and over the zone, in our DFT code (14 atoms): 17 s on 16 vCPUs (AMD EPYC)."]}